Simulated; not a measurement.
{"material": "Pbca PdSe₂(001) on Cmce LaOS(201)", "family": "junctions of semiconductors and insulators", "design": {"substrate": "LaOS", "film": "PdSe2", "fit": 1}, "method": "One abrupt interface between two stoichiometric slabs in vacuum, at 0 K, with the film strained to the substrate. Indices are on the axes of each space group's standard setting. Each crystal was relaxed beforehand in r²SCAN+rVV10 in VASP. The learned potential PET-MAD ranked its faces and endings, and with D3 chose the arrangement, and but for magnetic metals and some other magnets set the film's thinning and inner displacements and each slab's far face, which DFT holds as they are. r²SCAN+rVV10 in our DFT code (PAW, 480 eV, dipole correction) relaxed up to 6 Å on each side of the interface, and the same atoms of each slab alone, for up to three pairs of endings. The values are those of the pair with the highest work of separation less the cost of its two cuts, which is the potential's less what the bare slabs gain in DFT. Band edges are those of the unstrained bulk crystals in HSE06, plus any spin–orbit shift, lined up by the atoms' potentials in each slab's middle, and followed to the interface along any field there. The spin–orbit shifts of PdSe₂ are HSE06's own, on that build. They're how far the whole zone's edges move, against the mean potential, when the coupling is turned on. The spin–orbit shifts of LaOS are from r²SCAN in VASP.", "check_against_measurements": {"summary": "The valence offsets were compared with published measurements on 103 pairs, whatever face was measured, and the conduction offsets on 40, many of them derived from measured gaps. They were 0.91 and 0.93 eV off (root mean square). Half of the valence offsets were within 0.38 eV, but 19 missed by over 1 eV, and the worst by 3.9 eV. Sorted afterwards, those with a face that is said to be made neutral by a partly filled plane, or with a warning of a field, did no better than predicting no change, and those with a gap of over 6 eV were about 1.2 eV off. The work and the dipole are unchecked. About a fifth of the library was added after this comparison: most of its magnets, ordered alloys and semimetals, every crystal of over 24 atoms, and those with Pr, Nd or a noble gas.", "properties": {"valence offset": {"bar": "missed, with a mean error in a change of 0.92 eV, against a bar of 0.35 and 1.76 for predicting no change", "least_change_taken_as_resolved": "0.95 eV"}, "conduction offset": {"bar": "missed, with a mean error in a change of 0.70 eV, against a bar of 0.35 and 1.42 for predicting no change", "least_change_taken_as_resolved": "0.95 eV"}}}, "known_limit": "Our DFT code often warns that a k-mesh, which is shifted off Γ, lacks the crystal's symmetry. For 107 bulk crystals with that warning, the HSE06 gaps were within 0.1 eV of VASP's. Its effect on the slabs is untested.", "warnings": ["Nothing tests how far the two crystals would react in time, or whether this interface could be grown. Other faces, endings or oxygen contents can give very different values."], "caution": "Some of these results are doubtful; see the notes after them.", "substrate": {"formula": "LaOS", "space_group": "Cmce", "lattice_lengths_A": [13.189, 5.927, 5.923], "face": "(201)", "cells_in_the_ending": 1, "outer_planes_before_relaxing": "O, LaS at 0.4 Å, LaS at 1.8 Å, O₂ at 2.2 Å (the cut goes through a plane of O₂, and leaves it partly filled, with O)", "on_the_relaxed_bare_face": "each element's outermost atom lies at a depth of 0.0 Å for S, 0.1 Å for O and 0.4 Å for La", "hse06_gap_eV": 2.51, "r2scan_rvv10_gap_without_spin_orbit_coupling_eV": 1.82, "spin_orbit_coupling_included": true, "bare_ionisation_energy_eV": 4.65, "bare_electron_affinity_eV": 2.14}, "film": {"formula": "PdSe2", "space_group": "Pbca", "lattice_lengths_A": [5.777, 5.901, 7.745], "face": "(001)", "cells_in_the_ending": 1, "outer_planes_before_relaxing": "Se₂, Pd₂ at 0.7 Å, Se₂ at 1.4 Å", "on_the_relaxed_bare_face": "each element's outermost atom lies at a depth of 0.0 Å for Se and 0.8 Å for Pd", "note": "The lattice lengths are the unstrained crystal's, and the bare levels the strained film's.", "hse06_gap_eV": 0.6, "r2scan_rvv10_gap_without_spin_orbit_coupling_eV": 0.07, "spin_orbit_coupling_included": true, "bare_ionisation_energy_eV": 5.12, "bare_electron_affinity_eV": 4.53}, "fit": "3 cells of PdSe₂(001) on 2 of LaOS(201), with [010] along [010], in 105.1 Å² and 216 atoms; the film is strained by +2.3% and +0.4% in the plane and −2.8% along its normal", "values": {"valence_offset_eV": -0.05, "conduction_offset_eV": -1.97, "work_of_separation_J_per_m2": 0.43, "shortest_distance_across_A": 2.68, "interface_dipole_eV": 0.42, "alignment": "between types I and II, as the two valence edges are nearly level"}, "standard_errors": {}, "definitions": {"valence_offset_eV": "The film's valence edge less the substrate's.", "conduction_offset_eV": "The film's conduction edge less the substrate's.", "work_of_separation_J_per_m2": "The energy to part the interface into two relaxed slabs, with the film still strained.", "shortest_distance_across_A": "The shortest distance between an atom of the substrate and one of the film.", "interface_dipole_eV": "How far joining raises the film's levels against the substrate's, from where a common vacuum level puts them."}, "search": ["the learned potential PET-MAD, with D3's dispersion, relaxed 32 placings, and has a work of separation of 0.48 J/m² for this one", "LaOS ends, before relaxing and in one cell of its face, in O, LaS at 0.4 Å, LaS at 1.8 Å, O₂ at 2.2 Å (the cut goes through a plane of O₂, and leaves it partly filled, with O)", "PdSe₂ ends, before relaxing and in one cell of its face, in Se₂, Pd₂ at 0.7 Å, Se₂ at 1.4 Å"], "other_endings": [], "bonding": "shortest distance across 2.68 Å (Pd–O, the film's atom first); contacts within 1.17 times their covalent radii and 0.7 Å of both atoms' shortest: Pd–S 1.0 per nm² at 2.82 Å, Se–La 4.8 per nm² at 3.18–3.62 Å, Pd–La 1.0 per nm² at 3.66 Å", "structure": {"cell_A": [[5.927, 0.0, 0.0], [0.0, 17.728, 0.0], [0.0, 0.0, 56.0]], "symbols": "O La S S La O O La S S La O O La S S La O O La S S La O O La S S La O O La S S La O O La S S La O O La S S La O O La S S La O O La S S La O O La S S La O O La S S La O O La S S La O O La S S La O O La S S La O O La S S La O O La S S La O O La S S La O Se Se Pd Pd Se Se Se Se Pd Pd Se Se Se Se Pd Pd Se Se Se Se Pd Pd Se Se Se Se Pd Pd Se Se Se Se Pd Pd Se Se Se Se Pd Pd Se Se Se Se Pd Pd Se Se Se Se Pd Pd Se Se Se Se Pd Pd Se Se Se Se Pd Pd Se Se Se Se Pd Pd Se Se Se Se Pd Pd Se Se Se Se Pd Pd Se Se Se Se Pd Pd Se Se Se Se Pd Pd Se Se Se Se Pd Pd Se Se Se Se Pd Pd Se Se", "substrate_atoms": 108, "positions_from_the_learned_potential_A": [[1.78, 4.88, 7.1], [0.29, 3.35, 7.5], [4.67, 0.84, 7.0], [3.1, 9.41, 8.53], [2.88, 5.38, 8.88], [1.63, 3.46, 9.39], [4.57, 3.62, 9.12], [3.19, 1.59, 9.55], [0.79, 7.49, 9.76], [5.17, 6.52, 10.84], [0.09, 3.4, 11.16], [1.58, 1.47, 11.39], [4.52, 1.61, 11.48], [2.97, 8.54, 11.75], [2.23, 5.52, 11.97], [3.7, 4.49, 13.08], [2.96, 1.43, 13.31], [4.41, 8.43, 13.63], [1.45, 8.43, 13.63], [5.93, 6.57, 13.94], [0.74, 3.5, 14.18], [5.19, 2.51, 15.28], [2.96, 8.31, 15.51], [4.48, 6.45, 15.83], [1.51, 6.45, 15.83], [2.96, 4.59, 16.15], [2.22, 1.52, 16.38], [3.7, 0.53, 17.48], [5.93, 6.34, 17.72], [4.41, 4.47, 18.03], [1.45, 4.47, 18.03], [5.93, 2.61, 18.35], [3.7, 8.41, 18.58], [2.22, 7.42, 19.69], [2.96, 4.36, 19.92], [4.48, 2.49, 20.24], [1.51, 2.49, 20.24], [2.96, 0.63, 20.55], [5.19, 6.43, 20.79], [0.75, 5.43, 21.9], [0.04, 2.37, 22.13], [4.39, 0.55, 22.46], [1.43, 0.49, 22.32], [2.95, 7.49, 22.79], [3.76, 4.43, 23.01], [2.23, 3.45, 24.09], [2.87, 0.44, 24.28], [1.52, 7.31, 24.84], [4.49, 7.41, 24.54], [5.85, 5.49, 24.99], [5.86, 1.66, 25.3], [1.41, 1.26, 26.72], [3.15, 7.34, 26.55], [4.64, 5.78, 26.72], [4.74, 13.74, 7.1], [3.26, 12.21, 7.5], [1.7, 9.71, 7.0], [0.14, 0.54, 8.53], [5.84, 14.24, 8.88], [4.6, 12.33, 9.39], [1.6, 12.49, 9.12], [0.23, 10.46, 9.55], [3.75, 16.35, 9.76], [2.21, 15.38, 10.84], [3.06, 12.27, 11.16], [4.54, 10.33, 11.39], [1.56, 10.48, 11.48], [0.01, 17.4, 11.75], [5.19, 14.38, 11.97], [0.74, 13.36, 13.08], [5.93, 10.29, 13.31], [1.45, 17.29, 13.63], [4.41, 17.29, 13.63], [2.96, 15.43, 13.94], [3.7, 12.37, 14.18], [2.22, 11.38, 15.28], [5.93, 17.18, 15.51], [1.51, 15.31, 15.83], [4.48, 15.31, 15.83], [5.93, 13.45, 16.15], [5.19, 10.39, 16.38], [0.74, 9.4, 17.48], [2.96, 15.2, 17.72], [1.45, 13.34, 18.03], [4.41, 13.34, 18.03], [2.96, 11.47, 18.35], [0.74, 17.27, 18.58], [5.19, 16.28, 19.69], [5.93, 13.22, 19.92], [1.51, 11.36, 20.24], [4.48, 11.36, 20.24], [5.93, 9.49, 20.55], [2.22, 15.29, 20.79], [3.69, 14.27, 21.89], [2.97, 11.24, 22.15], [1.43, 9.32, 22.45], [4.41, 9.37, 22.43], [5.83, 16.37, 22.74], [0.71, 13.32, 22.95], [5.15, 12.35, 24.07], [5.91, 9.32, 24.32], [4.37, 16.2, 24.75], [1.44, 16.34, 24.45], [2.76, 14.35, 24.98], [2.22, 11.22, 25.14], [3.71, 10.23, 26.23], [0.11, 16.41, 26.43], [1.48, 14.73, 26.64], [1.9, 1.63, 49.0], [4.86, 0.02, 49.0], [1.19, 17.1, 48.24], [4.15, 14.1, 48.24], [0.5, 14.8, 47.62], [3.46, 16.4, 47.62], [0.49, 0.03, 45.24], [3.45, 1.63, 45.24], [1.18, 14.13, 44.57], [4.15, 17.08, 44.57], [1.88, 16.4, 43.88], [4.84, 14.8, 43.87], [1.88, 1.63, 41.5], [4.83, 0.02, 41.5], [1.18, 17.08, 40.81], [4.14, 14.12, 40.81], [0.48, 14.81, 40.12], [3.45, 16.41, 40.11], [0.48, 0.04, 37.73], [3.46, 1.64, 37.75], [1.18, 14.13, 37.04], [4.15, 17.08, 37.04], [1.88, 16.4, 36.35], [4.84, 14.8, 36.34], [1.88, 1.63, 33.97], [4.83, 0.02, 33.98], [1.18, 17.08, 33.28], [4.14, 14.12, 33.29], [0.47, 14.81, 32.62], [3.44, 16.4, 32.61], [0.44, 0.14, 30.32], [3.4, 1.68, 30.15], [1.12, 14.08, 29.71], [4.12, 17.08, 29.67], [1.85, 16.37, 29.11], [4.81, 14.79, 29.0], [1.9, 7.54, 49.0], [4.86, 5.93, 49.0], [1.19, 5.28, 48.24], [4.15, 2.28, 48.24], [0.5, 2.98, 47.62], [3.46, 4.59, 47.62], [0.49, 5.94, 45.24], [3.45, 7.54, 45.24], [1.18, 2.31, 44.57], [4.15, 5.26, 44.57], [1.88, 4.58, 43.88], [4.84, 2.98, 43.87], [1.88, 7.54, 41.5], [4.83, 5.93, 41.5], [1.18, 5.26, 40.81], [4.14, 2.31, 40.81], [0.48, 2.99, 40.12], [3.45, 4.59, 40.11], [0.48, 5.95, 37.73], [3.46, 7.55, 37.75], [1.18, 2.31, 37.04], [4.15, 5.26, 37.04], [1.88, 4.58, 36.35], [4.84, 2.98, 36.34], [1.88, 7.54, 33.97], [4.83, 5.93, 33.98], [1.18, 5.26, 33.28], [4.14, 2.31, 33.29], [0.48, 2.99, 32.6], [3.44, 4.58, 32.59], [0.47, 5.9, 30.07], [3.45, 7.48, 30.11], [1.14, 2.31, 29.35], [4.12, 5.24, 29.35], [1.84, 4.6, 28.61], [4.78, 2.95, 28.7], [1.9, 13.45, 49.0], [4.86, 11.84, 49.0], [1.19, 11.19, 48.24], [4.15, 8.19, 48.24], [0.5, 8.89, 47.62], [3.46, 10.49, 47.62], [0.49, 11.85, 45.24], [3.45, 13.45, 45.24], [1.18, 8.22, 44.57], [4.15, 11.17, 44.57], [1.88, 10.49, 43.88], [4.84, 8.89, 43.87], [1.88, 13.44, 41.5], [4.83, 11.84, 41.5], [1.18, 11.17, 40.81], [4.14, 8.22, 40.81], [0.48, 8.9, 40.12], [3.45, 10.5, 40.11], [0.48, 11.86, 37.73], [3.46, 13.46, 37.75], [1.18, 8.22, 37.04], [4.15, 11.17, 37.04], [1.88, 10.49, 36.35], [4.84, 8.89, 36.34], [1.88, 13.44, 33.97], [4.83, 11.84, 33.98], [1.18, 11.17, 33.28], [4.14, 8.22, 33.29], [0.48, 8.89, 32.6], [3.44, 10.48, 32.6], [0.43, 11.78, 30.25], [3.37, 13.37, 30.29], [1.2, 8.22, 29.47], [4.09, 11.15, 29.58], [1.84, 10.52, 28.76], [4.89, 8.92, 28.86]], "relaxed_positions_A": [[1.78, 4.88, 7.1], [0.29, 3.35, 7.5], [4.67, 0.84, 7.0], [3.1, 9.41, 8.53], [2.88, 5.38, 8.88], [1.63, 3.46, 9.39], [4.57, 3.62, 9.12], [3.19, 1.59, 9.55], [0.79, 7.49, 9.76], [5.17, 6.52, 10.84], [0.09, 3.4, 11.16], [1.58, 1.47, 11.39], [4.52, 1.61, 11.48], [2.97, 8.54, 11.75], [2.23, 5.52, 11.97], [3.7, 4.49, 13.08], [2.96, 1.43, 13.31], [4.41, 8.43, 13.63], [1.45, 8.43, 13.63], [5.93, 6.57, 13.94], [0.74, 3.5, 14.18], [5.19, 2.51, 15.28], [2.96, 8.31, 15.51], [4.48, 6.45, 15.83], [1.51, 6.45, 15.83], [2.96, 4.59, 16.15], [2.22, 1.52, 16.38], [3.7, 0.53, 17.48], [5.93, 6.34, 17.72], [4.41, 4.47, 18.03], [1.45, 4.47, 18.03], [5.93, 2.61, 18.35], [3.7, 8.41, 18.58], [2.22, 7.42, 19.69], [2.96, 4.36, 19.92], [4.48, 2.49, 20.24], [1.51, 2.49, 20.24], [2.96, 0.63, 20.55], [5.19, 6.43, 20.79], [0.73, 5.44, 21.91], [0.04, 2.37, 22.13], [4.4, 0.53, 22.46], [1.46, 0.5, 22.36], [2.95, 7.49, 22.79], [3.75, 4.41, 23.04], [2.21, 3.46, 24.13], [2.91, 0.44, 24.29], [1.51, 7.3, 24.86], [4.48, 7.4, 24.58], [5.86, 5.47, 24.96], [5.81, 1.69, 25.31], [1.38, 1.3, 26.72], [3.16, 7.27, 26.55], [4.66, 5.71, 26.75], [4.74, 13.74, 7.1], [3.26, 12.21, 7.5], [1.7, 9.71, 7.0], [0.14, 0.54, 8.53], [5.84, 14.24, 8.88], [4.6, 12.33, 9.39], [1.6, 12.49, 9.12], [0.23, 10.46, 9.55], [3.75, 16.35, 9.76], [2.21, 15.38, 10.84], [3.06, 12.27, 11.16], [4.54, 10.33, 11.39], [1.56, 10.48, 11.48], [0.01, 17.4, 11.75], [5.19, 14.38, 11.97], [0.74, 13.36, 13.08], [5.93, 10.29, 13.31], [1.45, 17.29, 13.63], [4.41, 17.29, 13.63], [2.96, 15.43, 13.94], [3.7, 12.37, 14.18], [2.22, 11.38, 15.28], [5.93, 17.18, 15.51], [1.51, 15.31, 15.83], [4.48, 15.31, 15.83], [5.93, 13.45, 16.15], [5.19, 10.39, 16.38], [0.74, 9.4, 17.48], [2.96, 15.2, 17.72], [1.45, 13.34, 18.03], [4.41, 13.34, 18.03], [2.96, 11.47, 18.35], [0.74, 17.27, 18.58], [5.19, 16.28, 19.69], [5.93, 13.22, 19.92], [1.51, 11.36, 20.24], [4.48, 11.36, 20.24], [5.93, 9.49, 20.55], [2.22, 15.29, 20.79], [3.68, 14.28, 21.91], [2.97, 11.24, 22.15], [1.43, 9.32, 22.47], [4.41, 9.36, 22.45], [5.86, 16.37, 22.74], [0.71, 13.28, 23.02], [5.11, 12.33, 24.12], [5.9, 9.31, 24.32], [4.39, 16.18, 24.78], [1.47, 16.33, 24.49], [2.78, 14.34, 24.99], [2.25, 11.2, 25.18], [3.66, 10.18, 26.35], [0.15, 16.41, 26.42], [1.52, 14.73, 26.7], [1.88, 1.65, 49.0], [4.85, 0.04, 49.0], [1.17, 17.12, 48.24], [4.13, 14.12, 48.25], [0.48, 14.82, 47.62], [3.44, 16.42, 47.62], [0.47, 0.05, 45.24], [3.43, 1.65, 45.25], [1.17, 14.14, 44.57], [4.13, 17.1, 44.57], [1.87, 16.42, 43.88], [4.82, 14.81, 43.87], [1.86, 1.64, 41.5], [4.81, 0.03, 41.51], [1.16, 17.1, 40.81], [4.12, 14.14, 40.81], [0.46, 14.83, 40.12], [3.43, 16.43, 40.11], [0.46, 0.05, 37.74], [3.44, 1.66, 37.75], [1.17, 14.14, 37.05], [4.13, 17.1, 37.05], [1.87, 16.42, 36.36], [4.82, 14.81, 36.35], [1.86, 1.64, 33.98], [4.81, 0.03, 33.98], [1.16, 17.1, 33.29], [4.12, 14.14, 33.29], [0.45, 14.82, 32.6], [3.42, 16.42, 32.6], [0.43, 0.15, 30.36], [3.4, 1.71, 30.16], [1.13, 14.11, 29.7], [4.12, 17.1, 29.71], [1.85, 16.4, 29.11], [4.8, 14.81, 29.01], [1.88, 7.56, 49.0], [4.85, 5.95, 49.0], [1.17, 5.3, 48.24], [4.13, 2.3, 48.25], [0.48, 3.0, 47.62], [3.44, 4.6, 47.62], [0.47, 5.96, 45.24], [3.43, 7.56, 45.25], [1.17, 2.33, 44.57], [4.13, 5.28, 44.57], [1.87, 4.6, 43.88], [4.82, 3.0, 43.87], [1.86, 7.55, 41.5], [4.81, 5.94, 41.51], [1.16, 5.28, 40.81], [4.12, 2.32, 40.81], [0.46, 3.01, 40.12], [3.43, 4.61, 40.11], [0.46, 5.96, 37.74], [3.44, 7.57, 37.75], [1.17, 2.33, 37.05], [4.13, 5.28, 37.05], [1.87, 4.6, 36.36], [4.82, 3.0, 36.35], [1.86, 7.55, 33.98], [4.81, 5.94, 33.98], [1.16, 5.28, 33.29], [4.12, 2.32, 33.29], [0.45, 3.01, 32.59], [3.42, 4.6, 32.58], [0.48, 5.92, 30.08], [3.46, 7.5, 30.14], [1.14, 2.31, 29.35], [4.14, 5.27, 29.34], [1.87, 4.6, 28.64], [4.79, 2.97, 28.69], [1.88, 13.47, 49.0], [4.85, 11.86, 49.0], [1.17, 11.21, 48.24], [4.13, 8.21, 48.25], [0.48, 8.91, 47.62], [3.44, 10.51, 47.62], [0.47, 11.87, 45.24], [3.43, 13.47, 45.25], [1.17, 8.23, 44.57], [4.13, 11.19, 44.57], [1.87, 10.51, 43.88], [4.82, 8.9, 43.87], [1.86, 13.46, 41.5], [4.81, 11.85, 41.51], [1.16, 11.19, 40.81], [4.12, 8.23, 40.81], [0.46, 8.92, 40.12], [3.43, 10.52, 40.11], [0.46, 11.87, 37.74], [3.44, 13.48, 37.75], [1.17, 8.23, 37.05], [4.13, 11.19, 37.05], [1.87, 10.51, 36.36], [4.82, 8.9, 36.35], [1.86, 13.46, 33.98], [4.81, 11.85, 33.98], [1.16, 11.19, 33.29], [4.12, 8.23, 33.29], [0.46, 8.91, 32.59], [3.42, 10.5, 32.59], [0.44, 11.81, 30.28], [3.37, 13.4, 30.29], [1.22, 8.24, 29.5], [4.11, 11.18, 29.58], [1.88, 10.54, 28.74], [4.92, 8.95, 28.87]], "largest_force_eV_per_A": 0.023}, "notes_on_the_results": {"warnings": ["LaOS's bare levels, and so the dipole, are those of its partly filled plane, and may be far from a real surface's. So may the line-up, where the crystals hardly bond.", "Alone, the slab of LaOS has rearranged, moving an atom of S by 1.2 Å. Its bare levels are that slab's, and the work is measured against it.", "The comparison with measurements had no search of the whole zone, and took every spin–orbit shift from r²SCAN, so it doesn't test how the edges of PdSe₂ are found here."]}, "run_times": ["structure search with the learned potential PET-MAD and D3 (216 atoms): 250 s on 16 vCPUs (AMD EPYC).", "r²SCAN+rVV10 potentials and edges of a bulk crystal in our DFT code, 2 runs (12 atoms): 7 to 8 s each on 16 vCPUs (AMD EPYC).", "HSE06 band edges of a bulk crystal in our DFT code, 2 runs (12 atoms): 12 to 19 s each on 16 vCPUs (AMD EPYC).", "r²SCAN+rVV10 relaxation of a slab in our DFT code, 3 runs (108 to 216 atoms): 204 to 2,996 s each on 16 vCPUs (Intel Xeon).", "r²SCAN+rVV10 single point of a slab in our DFT code, 3 runs (108 to 216 atoms): 128 to 784 s each on 16 vCPUs (AMD EPYC, Intel Xeon).", "HSE06 band edges of LaOS, at listed points and over the zone, in our DFT code (12 atoms): 28 s on 16 vCPUs (Intel Xeon).", "HSE06 band edges of PdSe₂, at listed points and over the zone, in our DFT code (12 atoms): 21 s on 16 vCPUs (AMD EPYC).", "HSE06 band edges of PdSe₂ over the zone, without and with spin–orbit coupling, each started from r²SCAN, in our DFT code (12 atoms): 339 s on 16 vCPUs (Intel Xeon)."]}